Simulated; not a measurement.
{"formula": "Fr3NbF8", "space_group": "I-42m", "property": "effective masses", "method": {"name": "r²SCAN without spin–orbit coupling or phonons, as the bare bands' conductivity masses, averaged over each edge's carriers at 300 K", "program": "The DFT code and BoltzTraP2 26.3.1"}, "notes": ["A carrier's mass is the harmonic mean over directions.", "The distance to the next band is the least at one k-point, among the states within 0.1 eV of the edge.", "A density-of-states mass gives the effective density of states at 300 K, and can lie under the conductivity mass where a band isn't parabolic.", "Spin–orbit coupling on its heavy atoms can change the masses markedly.", "Values are capped at 50 mₑ. A heavier mass is only rough, and the interpolation's noise can make it far too light.", "Coordinates of k are in the reciprocal axes of the conventional cell.", "The remaining notes are on the crystal's structure and ground state.", "Nearly all the compounds of Fr from which the hull is built are copies of like elements' compounds, so a missing competing phase is likelier than usual.", "The gap of a halide in r²SCAN is typically 25 to 35% too narrow, by our tests."], "caution": "Some of these results are doubtful; see the notes after them.", "structure": {"cell": {"a": 7.283, "c": 9.216}, "sites": [["Fr", "2a", 0, 0, 0], ["Fr", "4d", 0, 0.5, 0.25], ["Nb", "2b", 0, 0, 0.5], ["F", "8i", 0.1157, 0.1157, 0.3206], ["F", "8i", 0.1863, 0.1863, 0.5623]], "relaxed_in": "r²SCAN", "starting_structure": "a guess, made by putting other elements into another crystal's structure, with its cell estimated from like compounds, by learned potentials and a fit to DFT's volumes"}, "values": {"electron_mass_mₑ": 14, "electron_masses_by_direction_mₑ": {"in the ab plane": 12, "along c": 18}, "electron_density_of_states_mass_mₑ": 7.3, "effective_density_of_conduction_states_at_300_K_per_cm3": 4.9e+20, "conduction_bottom_at": "zone-boundary point k = (0, 0, 1)", "distance_to_the_next_conduction_band_eV": 1.39, "hole_mass_mₑ": "over 50", "hole_masses_by_direction_mₑ": {"in the ab plane": 42, "along c": "over 50"}, "hole_density_of_states_mass_mₑ": 36, "effective_density_of_valence_states_at_300_K_per_cm3": 5.4e+21, "valence_top_at": "Γ", "distance_to_the_next_valence_band_eV": 0.0}, "ground_state": {"method": "r²SCAN", "program": "dft", "energy_above_hull_meV_per_atom": 0, "magnetic_order": "none"}, "notes_on_the_results": {"notes": ["Holes, whose edge lies at Γ: 42.3 mₑ in the ab plane and 98 along c, with a harmonic mean of 52. Their density-of-states mass, with all bands and valleys, is 36.0 mₑ. Two bands meet at the edge, to within 5 meV.", "With spin–orbit coupling the valence top is at the zone-boundary point k = (0, 0, 1), so the holes' masses may differ from these."], "on_the_method": {"known_error": "We have no test on bands as narrow as its electrons' and holes', whose masses depend strongly on the functional, and whose real carriers often hop as small polarons."}}, "run_times": {"this_property": ["r²SCAN single point with band energies (12 atoms, 75 k-points, bands at 27 k-points): 31 s on 4 vCPUs (Intel Xeon).", "r²SCAN single point with band energies, 3 runs (12 atoms, 75 k-points): from 17 s (bands at 75 k-points) to 52 s (bands at 320 k-points) on 16 vCPUs (AMD EPYC), summing to 1.9 min.", "BoltzTraP2, band interpolation and Boltzmann transport (12 atoms, 5 bands, 62 irreducible k-points): 4 s on 4 vCPUs (AMD EPYC).", "Together these used 32 vCPU-minutes."]}}